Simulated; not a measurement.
{"series": "N replaced by 3 X (5.6 per nm², or 1/2 for each (1×1) cell of the unreconstructed face), on bare TiN(100)", "what_changes": "the halogen X", "about": "These values are gathered from the members' own records, and the series may have further members that aren't given here. A pair of members is compared in the methods that have both. The methods disagree on it if two put it in opposite orders, each by more than any stated margin, and it's otherwise too close to tell if one is within that margin. Signs are counted likewise. A percentage is null where the mean size is within the margin. Agreement between methods doesn't show that they're right.", "quantities": [{"quantity": "the mean energy of N(surface) + 3 HX(g) → 3 X(surface) + NH₃(g), in eV", "methods_and_checks": ["r²SCAN+rVV10, on the lowest structures that a search on learned potentials and DFT's relaxations found. A mean or a change counts from the starting surface. RPBE and rev-vdW-DF2 are single points on the r²SCAN+rVV10 structures and lattice, and of those only rev-vdW-DF2 has dispersion. The cell keeps the untreated lattice, so a modified layer can be strained. Energies have no zero-point, thermal or spin–orbit terms, and none is a barrier. These values haven't been checked against measurements."], "members": [{"member": "F", "note": "Back bonds broken in the cell, besides those of the atoms that were exchanged: 4. Added atoms that lie beneath a neighbour: 0. Atoms other than H, N, O, S and halogens that lie over 1.2 Å from the starting places that they best match: 2 Ti (up to 5.3 Å; 2 lifted by over 1.5 Å, and at most 2.5). New bonds among the surface's own atoms: 2 Ti–N.", "r²SCAN+rVV10": -3.83, "RPBE": -2.85, "rev-vdW-DF2": -3.19}, {"member": "Cl", "note": "Back bonds broken in the cell, besides those of the atoms that were exchanged: 4. Added atoms that lie beneath a neighbour: 5. Atoms other than H, N, O, S and halogens that lie over 1.2 Å from the starting places that they best match: 2 Ti (up to 6.2 Å; 2 lifted by over 1.5 Å, and at most 4.1).", "r²SCAN+rVV10": -2.27, "RPBE": -1.08, "rev-vdW-DF2": -1.85}], "agreement": {"margin": 0.03, "all methods": {"on_each_member's_sign": {"agree": 2, "disagree": 0}, "on_each_pair's_order": {"agree": 1, "disagree": 0}}, "RPBE against r²SCAN+rVV10": {"on_each_member's_sign": {"agree": 2, "disagree": 0}, "on_each_pair's_order": {"agree": 1, "disagree": 0}, "mean_difference": 1.08, "mean_absolute_difference_as_percent_of_the_mean_size": 35.6, "mean_absolute_difference_in_changes_between_members_as_percent_of_their_mean_size": 13.5}, "rev-vdW-DF2 against r²SCAN+rVV10": {"on_each_member's_sign": {"agree": 2, "disagree": 0}, "on_each_pair's_order": {"agree": 1, "disagree": 0}, "mean_difference": 0.53, "mean_absolute_difference_as_percent_of_the_mean_size": 17.4, "mean_absolute_difference_in_changes_between_members_as_percent_of_their_mean_size": 14.1}}}, {"quantity": "the change of the work function, in eV", "methods_and_checks": ["r²SCAN+rVV10, on the lowest structures that a search on learned potentials and DFT's relaxations found. A mean or a change counts from the starting surface. RPBE and rev-vdW-DF2 are single points on the r²SCAN+rVV10 structures and lattice, and of those only rev-vdW-DF2 has dispersion. The cell keeps the untreated lattice, so a modified layer can be strained. Energies have no zero-point, thermal or spin–orbit terms, and none is a barrier. These values haven't been checked against measurements. A rebuilt layer's shift of levels depends on the structure that its search ended in, which all the methods share. In 76 such layers a second search moved it by a mean 22% (0.24 eV) in r²SCAN+rVV10, and by up to 2 eV, with a change of sign. It moved 78 plain overlayers' shifts by a mean 4%, and seven of those by 0.05 to 0.5 eV."], "members": [{"member": "F", "r²SCAN+rVV10": 2.95, "RPBE": 2.6, "rev-vdW-DF2": 2.36}, {"member": "Cl", "r²SCAN+rVV10": 2.96, "RPBE": 2.72, "rev-vdW-DF2": 2.36}], "agreement": {"margin": 0.03, "all methods": {"on_each_member's_sign": {"agree": 2, "disagree": 0}, "on_each_pair's_order": {"agree": 0, "disagree": 0, "too_close_to_tell": 1}}, "RPBE against r²SCAN+rVV10": {"on_each_member's_sign": {"agree": 2, "disagree": 0}, "on_each_pair's_order": {"agree": 0, "disagree": 0, "too_close_to_tell": 1}, "mean_difference": -0.295, "mean_absolute_difference_as_percent_of_the_mean_size": 10.0, "mean_absolute_difference_in_changes_between_members_as_percent_of_their_mean_size": null}, "rev-vdW-DF2 against r²SCAN+rVV10": {"on_each_member's_sign": {"agree": 2, "disagree": 0}, "on_each_pair's_order": {"agree": 0, "disagree": 0, "too_close_to_tell": 1}, "mean_difference": -0.595, "mean_absolute_difference_as_percent_of_the_mean_size": 20.1, "mean_absolute_difference_in_changes_between_members_as_percent_of_their_mean_size": null}}}, {"quantity": "the energy to take off TiX₄(g), in eV", "methods_and_checks": ["r²SCAN+rVV10. Each value is one local removal from the lowest structure that a search found, with ligands from within 5 Å. What stays behind was only relaxed, so a value is an upper bound, and can jump by several eV between members with the atom that was within reach and how well its hole heals. All the methods share those structures, so their agreement doesn't make such a jump a trend in etching. None has been checked against a measurement. RPBE and rev-vdW-DF2 are single points on the r²SCAN+rVV10 structures and lattice, and of those only rev-vdW-DF2 has dispersion. The cell keeps the untreated lattice, so a modified layer can be strained. Energies have no zero-point, thermal or spin–orbit terms, and none is a barrier."], "members": [{"member": "F", "note": "Bonds cut: 1 Ti–N and 5 Ti–F. It had 4 of its 4 ligands, but by the net change it left 1 of those behind, and took 1 from other atoms.", "r²SCAN+rVV10": 2.83, "RPBE": 0.69, "rev-vdW-DF2": 1.75}, {"member": "Cl", "note": "Bonds cut: 3 Ti–N and 6 Ti–Cl. It had 3 of its 4 ligands, but by the net change it left 1 of those behind, and took 2 from other atoms. With the rest in its lowest known form it would be 0.89 eV in r²SCAN+rVV10.", "r²SCAN+rVV10": 2.65, "RPBE": 0.51, "rev-vdW-DF2": 2.16}], "agreement": {"margin": 0.03, "all methods": {"on_each_member's_sign": {"agree": 2, "disagree": 0}, "on_each_pair's_order": {"agree": 0, "disagree": 1}}, "RPBE against r²SCAN+rVV10": {"on_each_member's_sign": {"agree": 2, "disagree": 0}, "on_each_pair's_order": {"agree": 1, "disagree": 0}, "mean_difference": -2.14, "mean_absolute_difference_as_percent_of_the_mean_size": 78.1, "mean_absolute_difference_in_changes_between_members_as_percent_of_their_mean_size": 0.0}, "rev-vdW-DF2 against r²SCAN+rVV10": {"on_each_member's_sign": {"agree": 2, "disagree": 0}, "on_each_pair's_order": {"agree": 0, "disagree": 1}, "mean_difference": -0.785, "mean_absolute_difference_as_percent_of_the_mean_size": 28.6, "mean_absolute_difference_in_changes_between_members_as_percent_of_their_mean_size": 327.8}}}]}